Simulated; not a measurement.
{"film": "amorphous In–Ga oxide (In:Ga = 1:1)", "defect": "one added F", "series": "Added F atoms in amorphous In–Ga oxide (In:Ga = 1:1), from site to site", "method": "Plane-wave PAW DFT in our DFT code, at the one k-point (¼, ¼, ¼) and at the film's own fixed lattice. r²SCAN found the structures, with the middle of a smooth cutoff at 330 eV in the searches and then at 540 eV. HSE06, DD-PBE0 and HISS are single points at those structures, at 510 eV. DD-PBE0 has 1/ε∞ = 0.275 of exact exchange, by the film's calculated ε∞, and HISS is a double range-separated hybrid. An even number of electrons was relaxed without spin, and then tested for a lower magnetic state in r²SCAN, but not in the hybrids. \"HSE06, relaxed\" is no single point, but has each structure converged again in HSE06. At each charge DFT relaxed starting structures about the site. Where a first round of those gave a form of the wanted sort, with an even number of electrons, a learned potential proposed more. The lowest form of that sort was taken, which needn't be the lowest in the cell. Where hops were searched, it then settled, step by step, into any lower minimum that it reaches with its charge kept, either over less than 0.2 eV or, if that minimum is no hop away, by a way no higher than its lowest hop. The film wasn't annealed about it. Only the ion F⁻ was searched, between the film's atoms or in the place of an O that it pushes out. The first starts lay within about 3.5 Å of the chosen O, and were followed wherever they relaxed to. A hop moves the defect by over 1.5 Å, or changes which anions are bonded to each other. It keeps its charge all the way, and in r²SCAN has a barrier back of at least 0.15 eV. Ways on which the charge leaves for a band weren't aimed at, and don't count. A move of under 2.5 Å counts only if the ion both loses a metal and gains one. Changing places with an O was hardly searched. A hop may only cross the void that it's in, and leaving that can take several times as much, so the lowest doesn't show how mobile it is. A hop's barrier is r²SCAN's highest saddle over the start, with no zero-point energy or correction for images. Where it has several, those within 0.1 eV of that one were tested too, and some lower ones, as where its prefactor is large. Its rate adds the waiting time over any of them that lengthens the wait by a quarter or more in some method. An untested one may still be the slowest. A rate is along that one way, and counts no time in any minimum but the start. A hop's end may fall further. A single hop may be undone, so these aren't the activation energies of diffusion. Climbing-image nudged elastic bands (NEBs) ran towards the likeliest neighbouring minima. A saddle was sought at each hump, and any that converged was relaxed down both sides, until saddles, or NEBs with no hump, joined the two ends, or a few rounds had run. The lowest hops found are given, with each sort of end in turn. Rates are from harmonic transition-state theory with quantum modes and no thermal expansion, times Skodje and Truhlar's tunnelling factor for a parabolic barrier. A prefactor is one saddle's rate divided by exp(−barrier/kT), so it includes the zero-point energy, which the barrier leaves out. Every method's rate has r²SCAN's prefactor, in which any other mode within 15 cm⁻¹ of zero counts as 15. The modes are the whole cell's, at the lower cutoff. Structures and charges are r²SCAN's. A way that was still unjoined after a few rounds of NEBs was dropped, unless those put it under every joined hop, in which case more were run. In, Ga and Zn count as bonded to O, F or N within 2.65, 2.35 and 2.5 Å, and to Cl within 0.35 more. Two anions are bonded within 2.1 Å, or 2.3 with Cl. A metal's count of O leaves out an added O₂. Its bond to O is broken or made if it passes that length by 0.15 Å on both sides.", "film's_making": "The film is modelled by 8 cubic, periodic and stoichiometric cells of 180 atoms, with no surface and no hydrogen of their own. A learned potential cooled each from a melt, at 10 K/ps from 1,900 to 700 K, at no pressure. r²SCAN relaxed the cells to zero pressure, though a cube keeps a shear stress of about 1 GPa, and aged them: it put a vacancy (neutral, and +2) or a proton at each O, or a hydride beside each metal atom, relaxed, undid that and relaxed again, and kept any form that was over 0.04 eV lower with no O–O or metal–metal bond. A wider search can still find lower ones. A sputtered or ALD film isn't made so, and its structure may differ.", "known_errors": "At 14 sites of seven such defects in two compositions, r²SCAN's search was repeated with about twice the starts and paths. Two, of F and Cl in an O's place, found lower starts and hadn't ended. Of the others' 14 lowest barriers, eight stayed within 0.05 eV, and six fell, by 3 to 23%, so a lower hop is often missed. Converged again in cells four times as large, in r²SCAN at the lower cutoff, 13 barriers moved by 0.06 eV (root mean square; 4% of their mean), and one of them by about 20%. Another, which moves 26 atoms, didn't converge there. At the same structures, 94 r²SCAN barriers, none of them O₂'s, differed in VASP by 0.05 eV (root mean square; 4% of their mean), and the oxide ion's by 9%. Against the RPA at the same structures, 131 barriers of F, Cl, N₂ and the oxide ion differed by 8% in r²SCAN, 4% in HSE06, 5% in DD-PBE0 and 14% in HISS (root mean squares, over their mean of 1.3 eV). These defects' prefactors weren't tested, and nor was the harmonic approximation.", "lab_check": "We know of no measured barrier or rate that is surely this defect's, so these values are unchecked.", "cell": {"atoms": "In36 Ga36 O108", "side_Å": 13.16, "film's_density_g/cm³": 6.02}, "site": "cell 8, site 73, an O that was chosen at random, apart from its cell's others", "charges": [{"charge": "−1", "start": {"it_is": "a fluoride ion", "its_anions": [{"atom": "F", "its_metals_(and_how_many_O_each_has)": "Ga at 1.99 Å (4 O), Ga at 2.07 Å (4 O)", "Bader_charge_e": -0.81}]}, "search": "21 relaxations at neighbouring places, 21 NEBs and 20 saddles, some of which may be the same", "hops": [{"hop": "F moves to another place", "its_move_Å": 3.6, "its_metals": {"kept": "none", "lost": "Ga2", "gained": "Ga"}, "saddles_on_the_way": 1, "film's_change": {"furthest_move": "F by 3.60 Å", "move_over_0.5_Å": "1 F"}, "saddle": {"its_unstable_mode_moves_most": "F", "its_anions": [{"atom": "F", "its_metals_(and_how_many_O_each_has)": "Ga at 1.91 Å (4 O)", "Bader_charge_e": -0.79}], "atoms_within_3.5_Å_of_the_moving_F_xyz": "F 0.00 0.00 0.00; Ga 0.00 0.47 1.85; O -0.32 2.22 0.94; Ga -1.63 1.81 -0.36; O -0.16 -1.35 2.20; O -2.54 0.25 -0.95; O 0.61 2.03 -1.80; Ga 0.93 0.41 -2.64; O -0.17 -1.04 -2.64; O 2.61 -1.13 0.73; Ga 1.27 2.74 -0.11; O 2.77 1.48 -0.30; O 1.75 0.90 2.46; Ga 3.07 0.58 1.26; Ga 1.81 -2.16 2.07", "imaginary_wavenumber_cm⁻¹": 48}, "end": {"it_is": "a fluoride ion", "its_anions": [{"atom": "F", "its_metals_(and_how_many_O_each_has)": "Ga at 1.89 Å (4 O)", "Bader_charge_e": -0.8}]}, "end_over_the_start_eV": {"r²SCAN": 0.98, "HSE06": 0.95, "DD-PBE0": 0.96, "HISS": 0.97, "HSE06, relaxed": 0.96}, "barrier_eV": {"r²SCAN": 1.15, "HSE06": 1.19, "DD-PBE0": 1.21, "HISS": 1.33, "HSE06, relaxed": 1.18}, "barrier's_range_across_methods": {"eV": 0.18, "percent_of_their_mean": 15}, "zero-point_change_eV": -0.04, "rates": {"100 °C": {"prefactor_THz": 23.0, "log10_of_the_rate_per_second": {"r²SCAN": -2.2, "HSE06": -2.7, "DD-PBE0": -3.0, "HISS": -4.6, "HSE06, relaxed": -2.6}, "range_in_decades": 2.4}, "250 °C": {"prefactor_THz": 20.0, "log10_of_the_rate_per_second": {"r²SCAN": 2.2, "HSE06": 1.9, "DD-PBE0": 1.6, "HISS": 0.5, "HSE06, relaxed": 1.9}, "range_in_decades": 1.7}, "400 °C": {"prefactor_THz": 19.0, "log10_of_the_rate_per_second": {"r²SCAN": 4.7, "HSE06": 4.4, "DD-PBE0": 4.2, "HISS": 3.3, "HSE06, relaxed": 4.4}, "range_in_decades": 1.3}}}, {"hop": "F moves to another place", "its_move_Å": 2.53, "its_metals": {"kept": "none", "lost": "Ga2", "gained": "In3"}, "saddles_on_the_way": 1, "film's_change": {"furthest_move": "F by 2.53 Å", "move_over_0.5_Å": "1 F and 3 O", "bonds_broken": "1 Ga–O", "bonds_made": "1 Ga–O"}, "saddle": {"its_unstable_mode_moves_most": "F", "its_anions": [{"atom": "F", "its_metals_(and_how_many_O_each_has)": "In at 2.04 Å (5 O)", "Bader_charge_e": -0.8}], "atoms_within_3.5_Å_of_the_moving_F_xyz": "F 0.00 0.00 0.00; In -1.12 1.63 -0.51; O 0.07 -2.40 0.53; O -1.95 -0.08 -1.67; O -0.13 2.08 1.56; In -1.82 -2.00 -0.32; O 2.54 0.64 0.83; In -1.46 0.60 2.50; O -0.14 1.81 -2.42; Ga 0.55 -2.09 2.23; O -2.52 -1.22 1.48; In 1.80 2.63 0.86; O -2.76 1.58 0.95; Ga 3.26 -0.04 -0.72; In 1.39 -3.04 -0.91; O -0.41 -0.98 3.33", "imaginary_wavenumber_cm⁻¹": 116}, "end": {"it_is": "a fluoride ion", "its_anions": [{"atom": "F", "its_metals_(and_how_many_O_each_has)": "In at 2.10 Å (5 O), In at 2.21 Å (6 O), In at 2.57 Å (6 O)", "Bader_charge_e": -0.79}]}, "end_over_the_start_eV": {"r²SCAN": 1.09, "HSE06": 1.04, "DD-PBE0": 1.01, "HISS": 0.89, "HSE06, relaxed": 1.04}, "barrier_eV": {"r²SCAN": 1.3, "HSE06": 1.26, "DD-PBE0": 1.25, "HISS": 1.21, "HSE06, relaxed": 1.26}, "barrier's_range_across_methods": {"eV": 0.09, "percent_of_their_mean": 7}, "zero-point_change_eV": 0.01, "rates": {"100 °C": {"prefactor_THz": 4.9, "log10_of_the_rate_per_second": {"r²SCAN": -4.9, "HSE06": -4.3, "DD-PBE0": -4.2, "HISS": -3.7, "HSE06, relaxed": -4.3}, "range_in_decades": 1.2}, "250 °C": {"prefactor_THz": 5.6, "log10_of_the_rate_per_second": {"r²SCAN": 0.2, "HSE06": 0.6, "DD-PBE0": 0.7, "HISS": 1.1, "HSE06, relaxed": 0.6}, "range_in_decades": 0.8}, "400 °C": {"prefactor_THz": 6.0, "log10_of_the_rate_per_second": {"r²SCAN": 3.0, "HSE06": 3.4, "DD-PBE0": 3.4, "HISS": 3.7, "HSE06, relaxed": 3.3}, "range_in_decades": 0.7}}}], "barriers_of_the_other_hops_that_were_found,_in_r²SCAN_at_the_lower_cutoff_eV": [1.31, 1.46, 2.05, 2.09]}], "note_on_the_runs": "A run of rough relaxations has up to four, with the time of all and the steps of the longest.", "run_times": ["rough r²SCAN relaxations of a search, in our DFT code, 6 runs (181 atoms): 119 to 1,208 s each on 4 vCPUs (AMD EPYC, Intel Xeon).", "rough r²SCAN bands, with their saddles and descents, in our DFT code, 21 runs (181 atoms): 603 to 3,882 s each on 4 vCPUs (AMD EPYC, Intel Xeon).", "r²SCAN saddle search and single point, in our DFT code, 2 runs (181 atoms): 263 to 359 s each on 8 vCPUs (AMD EPYC, Intel Xeon).", "single points in HSE06, DD-PBE0, HISS, with the search for lower states, in our DFT code, 2 runs (181 atoms): 54 to 59 s each on one H100.", "HSE06 saddle search and single point, in our DFT code, 2 runs (181 atoms): 34 to 38 s each on one H100.", "r²SCAN relaxation and single point, in our DFT code, 2 runs (181 atoms): 219 to 555 s each on 8 vCPUs (AMD EPYC, Intel Xeon).", "single points in HSE06, DD-PBE0, HISS, with the search for lower states, in our DFT code, 2 runs (181 atoms): 1,178 to 1,184 s each on 16 vCPUs (Intel Xeon).", "HSE06 relaxation and single point, in our DFT code, 2 runs (181 atoms): 24 to 28 s each on one H100.", "the whole cell's rough r²SCAN force constants, by finite differences, in our DFT code, 3 runs (181 atoms): 244 to 256 s each on one H100."]}